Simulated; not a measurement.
{"formula": "Ca3Ni2Al2", "space_group": "Pbcm", "property": "Bader charges", "method": {"name": "r²SCAN, with Bader's analysis of the density", "program": "our DFT code", "known_error": "In our tests on over 100 crystals, our DFT code's and VASP's mean charges of an element differed by 0.01 e in the median, and by about 0.3 e at most, in perchlorates, where our DFT code's match a calculation with all the electrons."}, "notes": ["Sites are numbered by element in the order of the structure's list, and are given only where an element's atoms differ by 0.05 e or more.", "A Bader charge is not an oxidation state: in a salt it's usually smaller, and in an alloy it also counts how the atoms share the space.", "Our own script averages the atoms' charges, and gives any maximum of the density on a bond between two like atoms of a non-metal or metalloid to those atoms.", "Electrons between the atoms, as in an electride, count as an atom's unless the density has a maximum there."], "structure": {"cell": {"a": 5.839, "b": 7.965, "c": 13.136}, "sites": [["Ca", "4d", 0.1451, 0.2327, 0.25], ["Ca", "8e", 0.3552, 0.6066, 0.5971], ["Ni", "8e", 0.1221, 0.526, 0.087], ["Al", "4c", 0.1065, 0.25, 0], ["Al", "4d", 0.3192, 0.5811, 0.25]], "relaxed_in": "r²SCAN", "starting_structure": "a guess, made by putting other elements into a known structure and scaling its cell"}, "values": {"mean_charges_e": {"Ca": 1.29, "Ni": -1.92, "Al": -0.01}, "charges_of_unlike_sites_e": {"Al1": 0.5, "Al2": -0.52}, "mean_basin_volumes_Å3": {"Ca": 15.4, "Ni": 28.5, "Al": 24.8}}, "ground_state": {"method": "r²SCAN", "program": "our DFT code", "energy_above_hull_meV_per_atom": 96, "magnetic_order": "none"}, "run_times": {"this_property": ["Our DFT code, r²SCAN single point with Bader charges (28 atoms, 150 k-points): 61 s on 16 vCPUs (Intel Xeon)."]}}